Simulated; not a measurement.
{"material": "P2₁/c CaTiSiO₅(100) on Fm-3m GeTe(111)", "family": "junctions of semiconductors and insulators", "design": {"substrate": "GeTe Fm-3m", "film": "CaTiSiO5", "fit": 1}, "method": "One abrupt interface between two stoichiometric slabs in vacuum, at 0 K, with the film strained to the substrate. Indices are on the axes of each space group's standard setting. Each crystal was relaxed beforehand in r²SCAN+rVV10 in VASP. The learned potential PET-MAD ranked its faces and endings, and with D3 chose the arrangement, and but for magnetic metals and some other magnets set the film's thinning and inner displacements and each slab's far face, which DFT holds as they are. r²SCAN+rVV10 in our DFT code (PAW, 480 eV, dipole correction) relaxed up to 6 Å on each side of the interface, and the same atoms of each slab alone, for up to three pairs of endings. The values are those of the pair with the highest work of separation less the cost of its two cuts, which is the potential's less what the bare slabs gain in DFT. Band edges are those of the unstrained bulk crystals in HSE06, plus any spin–orbit shift from r²SCAN in VASP, lined up by the atoms' potentials in each slab's middle, and followed to the interface along any field there.", "check_against_measurements": {"summary": "The valence offsets were compared with published measurements on 103 pairs, whatever face was measured, and the conduction offsets on 40, many of them derived from measured gaps. They were 0.91 and 0.93 eV off (root mean square). Half of the valence offsets were within 0.38 eV, but 19 missed by over 1 eV, and the worst by 3.9 eV. Sorted afterwards, those with a face that is said to be made neutral by a partly filled plane, or with a warning of a field, did no better than predicting no change, and those with a gap of over 6 eV were about 1.2 eV off. The work and the dipole are unchecked. About a fifth of the library was added after this comparison: most of its magnets, ordered alloys and semimetals, every crystal of over 24 atoms, and those with Pr, Nd or a noble gas.", "properties": {"valence offset": {"bar": "missed, with a mean error in a change of 0.92 eV, against a bar of 0.35 and 1.76 for predicting no change", "least_change_taken_as_resolved": "0.95 eV"}, "conduction offset": {"bar": "missed, with a mean error in a change of 0.70 eV, against a bar of 0.35 and 1.42 for predicting no change", "least_change_taken_as_resolved": "0.95 eV"}}}, "known_limit": "Our DFT code often warns that a k-mesh, which is shifted off Γ, lacks the crystal's symmetry. For 107 bulk crystals with that warning, the HSE06 gaps were within 0.1 eV of VASP's. Its effect on the slabs is untested.", "warnings": ["Spin–orbit coupling may close or invert GeTe's gap, which these edges don't allow for, so they may be out by a few tenths of an eV.", "Only those faces of CaTiSiO₅ that have small cells were tried, so it may have one of lower energy.", "Nothing tests how far the two crystals would react in time, or whether this interface could be grown. Other faces, endings or oxygen contents can give very different values."], "caution": "Some of these results are doubtful; see the notes after them.", "substrate": {"formula": "GeTe", "space_group": "Fm-3m", "lattice_lengths_A": [5.945, 5.945, 5.945], "face": "(111)", "cells_in_the_ending": 2, "outer_planes_before_relaxing": "Ge, Te₂ at 1.7 Å", "on_the_relaxed_bare_face": "each element's outermost atom lies at a depth of 0.0 Å for Ge and 1.3 Å for Te", "hse06_gap_eV": 0.28, "r2scan_rvv10_gap_without_spin_orbit_coupling_eV": 0.12, "spin_orbit_coupling_included": true, "bare_ionisation_energy_eV": 4.45, "bare_electron_affinity_eV": 4.17}, "film": {"formula": "CaTiSiO5", "space_group": "P2_1/c", "lattice_lengths_A": [6.542, 8.702, 7.012], "face": "(100)", "cells_in_the_ending": 1, "outer_planes_before_relaxing": "O₂, O₂ at 0.5 Å, Ca₂Ti₂Si₂O₂ at 1.1 Å, O₂ at 1.7 Å", "on_the_relaxed_bare_face": "each element's outermost atom lies at a depth of 0.0 Å for O, 0.7 Å for Ca, 0.9 Å for Si and 1.0 Å for Ti", "note": "The lattice lengths are the unstrained crystal's, and the bare levels the strained film's.", "hse06_gap_eV": 4.74, "r2scan_rvv10_gap_without_spin_orbit_coupling_eV": 3.5, "spin_orbit_coupling_included": false, "bare_ionisation_energy_eV": 8.14, "bare_electron_affinity_eV": 3.41}, "fit": "1 cell of CaTiSiO₅(100) on 4 of GeTe(111), with [001] along [1-21], in 61.2 Å² and 184 atoms; the film is strained by +3.8% and −3.4% in the plane and +0.6% along its normal", "values": {"valence_offset_eV": -4.05, "conduction_offset_eV": 0.41, "work_of_separation_J_per_m2": 0.5, "shortest_distance_across_A": 1.95, "interface_dipole_eV": -0.35, "alignment": "straddling (type I), with the lower conduction edge in GeTe and the higher valence edge in GeTe"}, "standard_errors": {"work_of_separation_J_per_m2": 0.03, "valence_offset_eV": 0.25, "conduction_offset_eV": 0.25, "interface_dipole_eV": 0.26, "shortest_distance_across_A": 0.08}, "definitions": {"valence_offset_eV": "The film's valence edge less the substrate's.", "conduction_offset_eV": "The film's conduction edge less the substrate's.", "work_of_separation_J_per_m2": "The energy to part the interface into two relaxed slabs, with the film still strained.", "shortest_distance_across_A": "The shortest distance between an atom of the substrate and one of the film.", "interface_dipole_eV": "How far joining raises the film's levels against the substrate's, from where a common vacuum level puts them.", "standard_errors": "Rough allowances for tied endings, a field in a slab, charge in r²SCAN's bands or a semimetal's gap on the k-mesh. They aren't statistical, and leave out the method's own error."}, "search": ["the learned potential PET-MAD, with D3's dispersion, relaxed 32 placings of 2 pairs of endings, and has a work of separation of 0.57 J/m² for this one", "GeTe(111) is made neutral by a partly filled outer plane, and ends, before relaxing and in 2 cells of its face, in Ge, Te₂ at 1.7 Å", "CaTiSiO₅ ends, before relaxing and in one cell of its face, in O₂, O₂ at 0.5 Å, Ca₂Ti₂Si₂O₂ at 1.1 Å, O₂ at 1.7 Å"], "other_endings": ["in the same DFT with CaTiSiO₅ ending in another arrangement of the same planes, which ranks 0.06 J/m² behind: valence offset −4.55 eV, conduction offset −0.09 eV, dipole −0.87 eV and work of separation 0.44 J/m², with a bare ionisation energy of 8.13 eV for CaTiSiO₅ and O–Ge nearest across (its joined cell's furthest atom, of O, moved 0.70 Å; less sure, for charge in r²SCAN's own bands)", "another pair of endings ties with the first, in this ranking or in the potential's alone, so its values could have come first"], "bonding": "shortest distance across 1.95 Å (O–Ge, the film's atom first); contacts within 1.17 times their covalent radii and 0.7 Å of both atoms' shortest: O–Ge 1.6 per nm² at 1.95 Å, Ti–Ge 1.6 per nm² at 2.81 Å", "structure": {"cell_A": [[0.0, 7.281, 0.0], [-8.407, 0.0, 0.0], [0.0, 0.0, 64.0]], "symbols": "Ge Te Te Ge Ge Te Te Ge Ge Te Te Ge Ge Te Te Ge Ge Te Te Ge Ge Te Te Ge Ge Te Te Ge Ge Te Te Ge Ge Te Te Ge Ge Te Te Ge Ge Te Te Ge Ge Te Te Ge Ge Te Te Ge Ge Te Te Ge O O O O Si Si Ti Ti Ca Ca O O O O O O O O O O O O Ca Ca Ti Ti Si Si O O O O O O O O Si Si Ti Ti Ca Ca O O O O O O O O O O O O Ca Ca Ti Ti Si Si O O O O O O O O Si Si Ti Ti Ca Ca O O O O O O O O O O O O Ca Ca Ti Ti Si Si O O O O O O O O Si Si Ti Ti Ca Ca O O O O O O O O O O O O Ca Ca Ti Ti Si Si O O O O", "substrate_atoms": 56, "positions_from_the_learned_potential_A": [[-2.09, 6.06, 7.76], [-4.19, 4.82, 9.13], [-2.1, 1.15, 9.15], [-4.2, 0.04, 10.69], [-2.1, 3.71, 11.21], [-2.1, 6.01, 12.76], [-4.2, 2.41, 12.67], [-2.1, 1.21, 14.44], [-0.0, 4.85, 14.44], [-4.2, 7.28, 16.15], [-2.1, 3.64, 16.15], [-4.2, 2.43, 17.87], [-2.1, 6.07, 17.87], [-2.1, 1.21, 19.59], [-0.0, 4.85, 19.59], [-2.1, 3.64, 21.3], [-4.2, 7.28, 21.3], [-4.2, 2.43, 23.02], [-2.1, 6.07, 23.02], [-4.2, 4.85, 24.73], [-2.1, 1.21, 24.73], [-2.08, 3.68, 26.38], [-4.13, 0.08, 26.45], [-2.14, 6.04, 27.93], [-4.18, 2.31, 28.43], [-4.32, 4.92, 30.26], [-2.08, 1.2, 29.94], [-2.29, 3.48, 31.45], [-6.29, 6.06, 7.76], [-8.39, 4.82, 9.13], [-6.3, 1.15, 9.15], [-8.4, 0.04, 10.69], [-6.3, 3.71, 11.21], [-6.3, 6.01, 12.76], [-8.4, 2.41, 12.67], [-6.31, 1.21, 14.44], [-4.2, 4.85, 14.44], [0.0, 7.28, 16.15], [-6.31, 3.64, 16.15], [0.0, 2.43, 17.87], [-6.31, 6.07, 17.87], [-6.31, 1.21, 19.59], [-4.2, 4.85, 19.59], [-6.31, 3.64, 21.3], [0.0, 7.28, 21.3], [0.0, 2.43, 23.02], [-6.31, 6.07, 23.02], [0.0, 4.85, 24.73], [-6.31, 1.21, 24.73], [-6.3, 3.7, 26.39], [-0.01, 7.26, 26.49], [-6.46, 5.89, 28.08], [-0.03, 2.4, 28.43], [-8.3, 4.91, 29.91], [-6.31, 1.27, 30.01], [-6.41, 3.59, 31.3], [-7.39, 3.48, 56.13], [-6.35, 0.04, 56.24], [-4.49, 2.05, 55.67], [-0.79, 5.63, 55.71], [-8.36, 4.31, 55.18], [-5.33, 0.68, 55.23], [-2.47, 6.11, 55.07], [-2.78, 2.46, 55.02], [-8.16, 1.12, 55.42], [-5.47, 4.47, 55.32], [-3.17, 4.41, 55.47], [-2.07, 0.8, 55.51], [-4.3, 6.78, 54.68], [-0.99, 3.17, 54.56], [-7.4, 4.94, 54.0], [-6.23, 1.28, 53.97], [-2.1, 6.01, 53.27], [-3.18, 2.28, 53.23], [-5.01, 4.21, 52.82], [-0.26, 0.6, 52.81], [-6.28, 6.59, 52.13], [-7.39, 2.96, 52.15], [-1.17, 3.05, 52.14], [-4.09, 6.78, 52.18], [-6.79, 4.88, 52.2], [-6.89, 1.24, 52.2], [-1.06, 6.65, 52.14], [-4.21, 2.98, 52.12], [-5.04, 1.73, 51.51], [-0.24, 5.37, 51.56], [-2.08, 7.25, 51.03], [-3.18, 3.6, 51.03], [-7.4, 0.93, 50.29], [-6.31, 4.59, 50.29], [-4.43, 6.47, 49.78], [-0.84, 2.83, 49.76], [-8.38, 1.58, 49.16], [-5.31, 5.22, 49.17], [-2.67, 3.32, 49.15], [-2.61, 6.96, 49.14], [-8.28, 5.22, 49.15], [-5.41, 1.51, 49.14], [-3.19, 1.6, 49.15], [-2.09, 5.25, 49.15], [-4.44, 3.99, 48.54], [-0.84, 0.35, 48.53], [-7.38, 2.21, 48.03], [-6.29, 5.87, 48.03], [-2.1, 3.25, 47.26], [-3.19, 6.87, 47.25], [-5.04, 1.47, 46.75], [-0.23, 5.11, 46.76], [-6.28, 3.86, 46.14], [-7.39, 0.21, 46.14], [-1.2, 0.28, 46.14], [-4.07, 3.98, 46.15], [-6.8, 2.15, 46.15], [-6.88, 5.79, 46.14], [-1.11, 3.88, 46.13], [-4.17, 0.24, 46.12], [-5.05, 6.27, 45.51], [-0.24, 2.63, 45.53], [-2.08, 4.52, 45.0], [-3.18, 0.87, 45.0], [-7.4, 5.49, 44.26], [-6.31, 1.87, 44.26], [-4.43, 3.75, 43.75], [-0.84, 0.11, 43.73], [-8.38, 6.14, 43.13], [-5.31, 2.5, 43.14], [-2.67, 0.6, 43.12], [-2.61, 4.24, 43.11], [-8.28, 2.5, 43.12], [-5.41, 6.07, 43.11], [-3.19, 6.16, 43.12], [-2.09, 2.52, 43.12], [-4.44, 1.27, 42.51], [-0.84, 4.91, 42.5], [-7.38, 6.77, 42.0], [-6.29, 3.15, 42.0], [-2.1, 0.52, 41.23], [-3.19, 4.15, 41.22], [-5.04, 6.03, 40.72], [-0.23, 2.38, 40.73], [-6.28, 1.14, 40.11], [-7.39, 4.77, 40.11], [-1.2, 4.84, 40.11], [-4.07, 1.26, 40.12], [-6.8, 6.71, 40.12], [-6.88, 3.07, 40.11], [-1.11, 1.16, 40.1], [-4.17, 4.8, 40.09], [-5.05, 3.55, 39.48], [-0.24, 7.19, 39.5], [-2.08, 1.8, 38.97], [-3.18, 5.43, 38.97], [-7.39, 2.75, 38.2], [-6.3, 6.38, 38.22], [-4.43, 1.0, 37.74], [-0.82, 4.65, 37.64], [-8.39, 3.36, 37.07], [-5.28, 7.03, 37.15], [-2.68, 5.13, 37.07], [-2.6, 1.51, 37.1], [-8.3, 6.98, 37.17], [-5.4, 3.3, 37.08], [-3.21, 3.42, 37.12], [-2.1, 7.07, 37.07], [-4.47, 5.81, 36.43], [-0.83, 2.12, 36.44], [-7.35, 3.94, 35.92], [-6.29, 0.46, 36.04], [-2.15, 5.05, 35.22], [-3.23, 1.48, 35.26], [-5.11, 3.29, 34.52], [-0.1, 6.81, 34.78], [-6.34, 5.66, 33.79], [-7.44, 1.87, 33.78], [-1.27, 1.5, 34.0], [-4.04, 5.76, 33.97], [-6.97, 3.93, 34.06], [-6.73, 0.27, 34.26], [-1.13, 5.7, 34.12], [-4.17, 2.04, 34.05], [-5.0, 0.7, 33.58], [-0.31, 4.38, 33.57], [-2.04, 6.56, 33.14], [-3.12, 2.56, 32.93]], "relaxed_positions_A": [[-2.09, 6.06, 7.76], [-4.19, 4.82, 9.13], [-2.1, 1.15, 9.15], [-4.2, 0.04, 10.69], [-2.1, 3.71, 11.21], [-2.1, 6.01, 12.76], [-4.2, 2.41, 12.67], [-2.1, 1.21, 14.44], [0.0, 4.85, 14.44], [-4.2, 7.28, 16.15], [-2.1, 3.64, 16.15], [-4.2, 2.43, 17.87], [-2.1, 6.07, 17.87], [-2.1, 1.21, 19.59], [0.0, 4.85, 19.59], [-2.1, 3.64, 21.3], [-4.2, 7.28, 21.3], [-4.2, 2.43, 23.02], [-2.1, 6.07, 23.02], [-4.2, 4.85, 24.73], [-2.1, 1.21, 24.73], [-2.09, 3.68, 26.46], [-4.18, 0.09, 26.47], [-2.11, 6.08, 27.9], [-4.22, 2.31, 28.37], [-4.33, 4.94, 30.2], [-2.1, 1.17, 29.9], [-2.3, 3.47, 31.35], [-6.29, 6.06, 7.76], [-8.39, 4.82, 9.13], [-6.3, 1.15, 9.15], [-8.4, 0.04, 10.69], [-6.3, 3.71, 11.21], [-6.3, 6.01, 12.76], [-8.4, 2.41, 12.67], [-6.31, 1.21, 14.44], [-4.2, 4.85, 14.44], [0.0, 7.28, 16.15], [-6.31, 3.64, 16.15], [0.0, 2.43, 17.87], [-6.31, 6.07, 17.87], [-6.31, 1.21, 19.59], [-4.2, 4.85, 19.59], [-6.31, 3.64, 21.3], [0.0, 7.28, 21.3], [0.0, 2.43, 23.02], [-6.31, 6.07, 23.02], [0.0, 4.85, 24.73], [-6.31, 1.21, 24.73], [-6.28, 3.67, 26.41], [0.02, 7.3, 26.49], [-6.46, 5.91, 28.06], [-0.06, 2.41, 28.4], [-8.34, 4.95, 29.86], [-6.33, 1.25, 30.01], [-6.43, 3.61, 31.2], [-7.4, 3.49, 56.05], [-6.36, 0.04, 56.16], [-4.49, 2.05, 55.59], [-0.8, 5.63, 55.63], [-8.37, 4.31, 55.1], [-5.33, 0.68, 55.14], [-2.48, 6.11, 54.99], [-2.78, 2.47, 54.94], [-8.16, 1.12, 55.34], [-5.48, 4.48, 55.24], [-3.17, 4.41, 55.39], [-2.08, 0.81, 55.42], [-4.3, 6.78, 54.6], [-0.99, 3.18, 54.47], [-7.41, 4.95, 53.92], [-6.23, 1.28, 53.89], [-2.11, 6.01, 53.19], [-3.19, 2.29, 53.15], [-5.02, 4.21, 52.74], [-0.26, 0.61, 52.73], [-6.28, 6.6, 52.05], [-7.39, 2.96, 52.07], [-1.18, 3.05, 52.06], [-4.1, 6.78, 52.1], [-6.8, 4.89, 52.12], [-6.89, 1.24, 52.12], [-1.07, 6.65, 52.06], [-4.21, 2.99, 52.04], [-5.05, 1.74, 51.43], [-0.24, 5.37, 51.48], [-2.08, 7.25, 50.95], [-3.18, 3.6, 50.95], [-7.4, 0.94, 50.2], [-6.31, 4.59, 50.21], [-4.44, 6.47, 49.7], [-0.84, 2.84, 49.68], [-8.38, 1.59, 49.08], [-5.31, 5.23, 49.09], [-2.67, 3.32, 49.06], [-2.62, 6.97, 49.06], [-8.28, 5.23, 49.07], [-5.41, 1.52, 49.06], [-3.2, 1.6, 49.06], [-2.09, 5.25, 49.06], [-4.45, 3.99, 48.46], [-0.85, 0.36, 48.45], [-7.38, 2.22, 47.95], [-6.29, 5.87, 47.95], [-2.11, 3.25, 47.18], [-3.2, 6.87, 47.17], [-5.05, 1.47, 46.67], [-0.23, 5.11, 46.68], [-6.28, 3.87, 46.06], [-7.4, 0.22, 46.06], [-1.21, 0.29, 46.06], [-4.07, 3.99, 46.07], [-6.81, 2.16, 46.06], [-6.88, 5.79, 46.06], [-1.11, 3.88, 46.05], [-4.18, 0.24, 46.04], [-5.05, 6.28, 45.43], [-0.24, 2.63, 45.45], [-2.08, 4.53, 44.92], [-3.18, 0.88, 44.92], [-7.4, 5.5, 44.18], [-6.31, 1.87, 44.18], [-4.44, 3.75, 43.67], [-0.84, 0.12, 43.65], [-8.38, 6.15, 43.05], [-5.31, 2.51, 43.06], [-2.67, 0.6, 43.03], [-2.62, 4.24, 43.03], [-8.28, 2.5, 43.04], [-5.41, 6.08, 43.03], [-3.2, 6.16, 43.04], [-2.09, 2.53, 43.03], [-4.45, 1.27, 42.43], [-0.85, 4.92, 42.42], [-7.38, 6.78, 41.92], [-6.29, 3.15, 41.92], [-2.11, 0.53, 41.15], [-3.2, 4.15, 41.14], [-5.05, 6.03, 40.64], [-0.23, 2.39, 40.65], [-6.28, 1.14, 40.03], [-7.4, 4.78, 40.03], [-1.21, 4.85, 40.03], [-4.07, 1.26, 40.04], [-6.81, 6.71, 40.03], [-6.88, 3.07, 40.03], [-1.11, 1.16, 40.02], [-4.18, 4.8, 40.01], [-5.05, 3.56, 39.4], [-0.24, 7.19, 39.42], [-2.08, 1.81, 38.89], [-3.18, 5.44, 38.89], [-7.4, 2.77, 38.14], [-6.31, 6.4, 38.15], [-4.43, 1.0, 37.67], [-0.83, 4.64, 37.58], [-8.39, 3.37, 36.99], [-5.29, 7.03, 37.07], [-2.7, 5.13, 36.97], [-2.59, 1.51, 37.01], [-8.31, 6.96, 37.07], [-5.41, 3.23, 36.96], [-3.22, 3.42, 37.05], [-2.1, 7.06, 37.0], [-4.48, 5.82, 36.35], [-0.83, 2.11, 36.38], [-7.36, 3.93, 35.85], [-6.3, 0.48, 35.98], [-2.15, 5.04, 35.15], [-3.23, 1.49, 35.18], [-5.13, 3.27, 34.45], [-0.1, 6.8, 34.71], [-6.34, 5.65, 33.72], [-7.45, 1.86, 33.72], [-1.28, 1.47, 33.87], [-4.05, 5.73, 33.84], [-6.98, 3.92, 33.94], [-6.73, 0.26, 34.17], [-1.13, 5.69, 34.04], [-4.18, 2.04, 33.97], [-5.0, 0.68, 33.53], [-0.31, 4.38, 33.49], [-2.05, 6.57, 33.08], [-3.13, 2.56, 32.86]], "largest_force_eV_per_A": 0.083}, "notes_on_the_results": {"warnings": ["GeTe's bare levels, and so the dipole, are those of its partly filled plane, and may be far from a real surface's. So may the line-up, where the crystals hardly bond."]}, "run_times": ["structure search with the learned potential PET-MAD and D3 (184 atoms): 875 s on 16 vCPUs (AMD EPYC).", "r²SCAN+rVV10 potentials and edges of a bulk crystal in our DFT code, 2 runs (2 to 32 atoms): 3 to 12 s each on 16 vCPUs (AMD EPYC).", "HSE06 band edges of a bulk crystal in our DFT code (2 atoms): 5 s on 16 vCPUs (AMD EPYC).", "HSE06 band edges of a bulk crystal in our DFT code (32 atoms): 13 s on 60 vCPUs (AMD EPYC).", "r²SCAN+rVV10 relaxation of a slab in our DFT code, 5 runs (56 to 184 atoms): 77 to 1,482 s each on 16 vCPUs (AMD EPYC, Intel Xeon).", "r²SCAN+rVV10 single point of a slab in our DFT code, 2 runs (184 atoms): 232 to 454 s each on 60 vCPUs (AMD EPYC, Intel Xeon).", "r²SCAN+rVV10 single point of a slab in our DFT code, 3 runs (56 to 128 atoms): 204 to 344 s each on 16 vCPUs (Intel Xeon)."]}